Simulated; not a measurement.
{"film": "amorphous In–Ga–Zn oxide (In:Ga:Zn = 3:2:1)", "defect": "one added Cl", "series": "Added Cl atoms in amorphous In–Ga–Zn oxide (In:Ga:Zn = 3:2:1), from site to site", "method": "Plane-wave PAW DFT in our DFT code, at the one k-point (¼, ¼, ¼) and at the film's own fixed lattice. r²SCAN found the structures, with the middle of a smooth cutoff at 330 eV in the searches and then at 540 eV. HSE06, DD-PBE0 and HISS are single points at those structures, at 510 eV. DD-PBE0 has 1/ε∞ = 0.267 of exact exchange, by the film's calculated ε∞, and HISS is a double range-separated hybrid. An even number of electrons was relaxed without spin, and then tested for a lower magnetic state in r²SCAN, but not in the hybrids. \"HSE06, relaxed\" is no single point, but has each structure converged again in HSE06. At each charge DFT relaxed starting structures about the site. Where a first round of those gave a form of the wanted sort, with an even number of electrons, a learned potential proposed more. The lowest form of that sort was taken, which needn't be the lowest in the cell. Where hops were searched, it then settled, step by step, into any lower minimum that it reaches with its charge kept, either over less than 0.2 eV or, if that minimum is no hop away, by a way no higher than its lowest hop. The film wasn't annealed about it. Only the ion Cl⁻ was searched, between the film's atoms or in the place of an O that it pushes out. The first starts lay within about 3.5 Å of the chosen O, and were followed wherever they relaxed to. A hop moves the defect by over 1.5 Å, or changes which anions are bonded to each other. It keeps its charge all the way, and in r²SCAN has a barrier back of at least 0.15 eV. Ways on which the charge leaves for a band weren't aimed at, and don't count. A move of under 2.5 Å counts only if the ion both loses a metal and gains one. Changing places with an O was hardly searched. A hop may only cross the void that it's in, and leaving that can take several times as much, so the lowest doesn't show how mobile it is. A hop's barrier is r²SCAN's highest saddle over the start, with no zero-point energy or correction for images. Where it has several, those within 0.1 eV of that one were tested too, and some lower ones, as where its prefactor is large. Its rate adds the waiting time over any of them that lengthens the wait by a quarter or more in some method. An untested one may still be the slowest. A rate is along that one way, and counts no time in any minimum but the start. A hop's end may fall further. A single hop may be undone, so these aren't the activation energies of diffusion. Climbing-image nudged elastic bands (NEBs) ran towards the likeliest neighbouring minima. A saddle was sought at each hump, and any that converged was relaxed down both sides, until saddles, or NEBs with no hump, joined the two ends, or a few rounds had run. The lowest hops found are given, with each sort of end in turn. Rates are from harmonic transition-state theory with quantum modes and no thermal expansion, times Skodje and Truhlar's tunnelling factor for a parabolic barrier. A prefactor is one saddle's rate divided by exp(−barrier/kT), so it includes the zero-point energy, which the barrier leaves out. Every method's rate has r²SCAN's prefactor, in which any other mode within 15 cm⁻¹ of zero counts as 15. The modes are the whole cell's, at the lower cutoff. Structures and charges are r²SCAN's. A way that was still unjoined after a few rounds of NEBs was dropped, unless those put it under every joined hop, in which case more were run. In, Ga and Zn count as bonded to O, F or N within 2.65, 2.35 and 2.5 Å, and to Cl within 0.35 more. Two anions are bonded within 2.1 Å, or 2.3 with Cl. A metal's count of O leaves out an added O₂. Its bond to O is broken or made if it passes that length by 0.15 Å on both sides.", "film's_making": "The film is modelled by 8 cubic, periodic and stoichiometric cells of 174 atoms, with no surface and no hydrogen of their own. A learned potential cooled each from a melt, at 10 K/ps from 1,900 to 700 K, at no pressure. r²SCAN relaxed the cells to zero pressure, though a cube keeps a shear stress of about 1 GPa, and aged them: it put a vacancy (neutral, and +2) or a proton at each O, or a hydride beside each metal atom, relaxed, undid that and relaxed again, and kept any form that was over 0.04 eV lower with no O–O or metal–metal bond. A wider search can still find lower ones. A sputtered or ALD film isn't made so, and its structure may differ.", "known_errors": "At 14 sites of seven such defects in two compositions, r²SCAN's search was repeated with about twice the starts and paths. Two, of F and Cl in an O's place, found lower starts and hadn't ended. Of the others' 14 lowest barriers, eight stayed within 0.05 eV, and six fell, by 3 to 23%, so a lower hop is often missed. Converged again in cells four times as large, in r²SCAN at the lower cutoff, 13 barriers moved by 0.06 eV (root mean square; 4% of their mean), and one of them by about 20%. Another, which moves 26 atoms, didn't converge there. At the same structures, 94 r²SCAN barriers, none of them O₂'s, differed in VASP by 0.05 eV (root mean square; 4% of their mean), and the oxide ion's by 9%. Against the RPA at the same structures, 131 barriers of F, Cl, N₂ and the oxide ion differed by 8% in r²SCAN, 4% in HSE06, 5% in DD-PBE0 and 14% in HISS (root mean squares, over their mean of 1.3 eV). These defects' prefactors weren't tested, and nor was the harmonic approximation.", "lab_check": "We know of no measured barrier or rate that is surely this defect's, so these values are unchecked.", "cell": {"atoms": "In36 Ga24 Zn12 O102", "side_Å": 12.98, "film's_density_g/cm³": 6.15}, "site": "cell 5, site 73, an O that was chosen at random, apart from its cell's others", "charges": [{"charge": "−1", "start": {"it_is": "a chloride ion", "its_anions": [{"atom": "Cl", "its_metals_(and_how_many_O_each_has)": "Zn at 2.31 Å (3 O), Ga at 2.58 Å (4 O), Ga at 2.68 Å (4 O)", "Bader_charge_e": -0.66}]}, "search": "21 relaxations at neighbouring places, 35 NEBs and 27 saddles, some of which may be the same", "hops": [{"hop": "Cl moves to another place", "its_move_Å": 4.15, "its_metals": {"kept": "none", "lost": "Ga2Zn", "gained": "In2Zn"}, "saddles_on_the_way": 2, "film's_change": {"furthest_move": "Cl by 4.15 Å", "move_over_0.5_Å": "1 Cl, 10 O, 2 Zn, 2 In and 1 Ga", "bonds_broken": "4 In–O, 4 Ga–O and 2 Zn–O", "bonds_made": "4 In–O, 2 Ga–O and 1 Zn–O"}, "saddle": {"its_unstable_mode_moves_most": "Cl", "its_anions": [{"atom": "Cl", "its_metals_(and_how_many_O_each_has)": "Zn at 2.36 Å (3 O), Ga at 2.52 Å (4 O), In at 2.65 Å (5 O)", "Bader_charge_e": -0.66}], "atoms_within_3.5_Å_of_the_moving_Cl_xyz": "Cl 0.00 0.00 0.00; Zn 0.62 -2.24 0.39; Ga 0.12 2.51 -0.21; In 2.56 0.57 0.38; O -0.97 1.96 -1.61; O 1.29 2.09 1.20; O -0.62 -1.98 1.83; O -0.05 -1.06 -2.60; Ga -0.32 0.77 -2.93; O 2.53 -1.56 0.72; O -1.94 -2.28 -0.72; Ga -2.31 -1.89 1.06; Ga 0.38 1.63 2.80; O 1.57 1.23 -2.69", "imaginary_wavenumber_cm⁻¹": 51}, "end": {"it_is": "a chloride ion", "its_anions": [{"atom": "Cl", "its_metals_(and_how_many_O_each_has)": "Zn at 2.36 Å (3 O), In at 2.51 Å (5 O), In at 2.95 Å (5 O)", "Bader_charge_e": -0.66}]}, "end_over_the_start_eV": {"r²SCAN": 0.43, "HSE06": 0.47, "DD-PBE0": 0.47, "HISS": 0.49, "HSE06, relaxed": 0.46}, "barrier_eV": {"r²SCAN": 1.03, "HSE06": 1.08, "DD-PBE0": 1.09, "HISS": 1.2, "HSE06, relaxed": 1.08}, "barrier's_range_across_methods": {"eV": 0.16, "percent_of_their_mean": 15}, "zero-point_change_eV": -0.03, "rates": {"100 °C": {"prefactor_THz": 4.0, "log10_of_the_rate_per_second": {"r²SCAN": -1.4, "HSE06": -2.0, "DD-PBE0": -2.2, "HISS": -3.6, "HSE06, relaxed": -2.0}, "range_in_decades": 2.2}, "250 °C": {"prefactor_THz": 3.5, "log10_of_the_rate_per_second": {"r²SCAN": 2.6, "HSE06": 2.2, "DD-PBE0": 2.0, "HISS": 1.0, "HSE06, relaxed": 2.2}, "range_in_decades": 1.6}, "400 °C": {"prefactor_THz": 3.3, "log10_of_the_rate_per_second": {"r²SCAN": 4.8, "HSE06": 4.4, "DD-PBE0": 4.3, "HISS": 3.6, "HSE06, relaxed": 4.4}, "range_in_decades": 1.2}}, "notes": ["Much of the cell rearranges on the way, so its barrier and prefactor may depend strongly on the cell's size."]}, {"hop": "Cl moves to another place", "its_move_Å": 2.59, "its_metals": {"kept": "Zn", "lost": "Ga2", "gained": "In2Ga"}, "saddles_on_the_way": 3, "film's_change": {"furthest_move": "Cl by 2.59 Å", "move_over_0.5_Å": "1 Cl, 8 O and 2 In", "bonds_broken": "6 In–O, 3 Ga–O and 1 Zn–O", "bonds_made": "7 In–O, 1 Ga–O and 1 Zn–O"}, "saddle": {"its_unstable_mode_moves_most": "Cl", "its_anions": [{"atom": "Cl", "its_metals_(and_how_many_O_each_has)": "Zn at 2.20 Å (3 O)", "Bader_charge_e": -0.67}], "atoms_within_3.5_Å_of_the_moving_Cl_xyz": "Cl 0.00 0.00 0.00; Zn -1.84 1.07 -0.56; O -1.64 -2.17 0.60; O 2.81 0.33 -0.41; O 1.41 -0.72 2.39; Ga 2.48 0.36 1.45; Ga -0.23 -2.97 -0.15; Ga 2.07 1.52 -1.51; O 1.12 2.74 -0.51; O 1.03 0.80 -2.81; O -1.47 2.76 0.39; In 0.34 2.86 1.42; O 1.51 -2.92 0.40; O -1.91 1.29 -2.43; In -0.50 -0.67 3.29", "imaginary_wavenumber_cm⁻¹": 58}, "end": {"it_is": "a chloride ion", "its_anions": [{"atom": "Cl", "its_metals_(and_how_many_O_each_has)": "Zn at 2.28 Å (4 O), Ga at 2.58 Å (4 O), In at 2.65 Å (5 O), In at 2.75 Å (5 O)", "Bader_charge_e": -0.64}]}, "end_over_the_start_eV": {"r²SCAN": 0.75, "HSE06": 0.51, "DD-PBE0": 0.47, "HISS": 0.16, "HSE06, relaxed": 0.5}, "barrier_eV": {"r²SCAN": 1.07, "HSE06": 0.84, "DD-PBE0": 0.8, "HSE06, relaxed": 0.83}, "barrier's_range_across_methods": {"eV": 0.62, "percent_of_their_mean": 78}, "zero-point_change_eV": 0.09, "other_saddles_that_slow_it": [{"over_r²SCAN's_highest_eV": {"r²SCAN": -0.17, "HSE06": -0.04, "DD-PBE0": -0.01, "HISS": 0.22}, "imaginary_wavenumber_cm⁻¹": 119, "zero-point_change_eV": 0.02, "prefactor_THz": {"100 °C": 4.0, "250 °C": 4.9, "400 °C": 5.4}}], "rates": {"100 °C": {"prefactor_THz": 0.63, "log10_of_the_rate_per_second": {"r²SCAN": -2.6, "HSE06": 0.4, "DD-PBE0": 1.0, "HISS": 3.6, "HSE06, relaxed": 0.6}, "range_in_decades": 6.2}, "250 °C": {"prefactor_THz": 1.1, "log10_of_the_rate_per_second": {"r²SCAN": 1.7, "HSE06": 3.9, "DD-PBE0": 4.3, "HISS": 6.2, "HSE06, relaxed": 4.0}, "range_in_decades": 4.5}, "400 °C": {"prefactor_THz": 1.3, "log10_of_the_rate_per_second": {"r²SCAN": 4.1, "HSE06": 5.8, "DD-PBE0": 6.1, "HISS": 7.7, "HSE06, relaxed": 5.9}, "range_in_decades": 3.6}}, "notes": ["Its rates count the other saddle given too, while the barrier and the prefactor beside them are those of r²SCAN's highest alone. A height over it is from single points at both saddles, as the search left them, with spin tested only at a narrow gap. Relaxed HSE06 takes HSE06's."]}], "barriers_of_the_other_hops_that_were_found,_in_r²SCAN_at_the_lower_cutoff_eV": [1.09, 1.33, 1.61, 2.26]}], "note_on_the_runs": "A run of rough relaxations has up to four, with the time of all and the steps of the longest.", "run_times": ["rough r²SCAN relaxations of a search, in our DFT code, 6 runs (175 atoms): 285 to 1,382 s each on 4 vCPUs (AMD EPYC, Intel Xeon).", "rough r²SCAN bands, with their saddles and descents, in our DFT code, 35 runs (175 atoms): 162 to 3,933 s each on 4 vCPUs (AMD EPYC, AMD EPYC 9755, Intel Xeon).", "r²SCAN saddle search and single point, in our DFT code, 2 runs (175 atoms): 317 to 348 s each on 8 vCPUs (AMD EPYC 9755).", "single points in HSE06, DD-PBE0, HISS, with the search for lower states, in our DFT code, 4 runs (175 atoms): 41 to 49 s each on one H100.", "HSE06 saddle search and single point, in our DFT code, 2 runs (175 atoms): 34 to 37 s each on one H100.", "r²SCAN relaxation and single point, in our DFT code, 2 runs (175 atoms): 338 to 377 s each on 8 vCPUs (AMD EPYC 9755).", "HSE06 relaxation and single point, in our DFT code, 2 runs (175 atoms): 24 to 27 s each on one H100.", "the whole cell's rough r²SCAN force constants, by finite differences, in our DFT code, 4 runs (175 atoms): 214 to 294 s each on one H100.", "single points in r²SCAN, HSE06, DD-PBE0, HISS, with the search for lower states, in our DFT code, 2 runs (175 atoms): 46 to 53 s each on one H100."]}